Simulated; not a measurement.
{"material": "P4₂/n Nb₃Si(100) on Fm-3m SrO(100)", "family": "metals on semiconductors and insulators", "design": {"substrate": "SrO", "film": "Nb3Si", "fit": 1}, "method": "One abrupt interface between two stoichiometric slabs in vacuum, at 0 K, with the film strained to the substrate. Indices are on the axes of each space group's standard setting. Each crystal was relaxed beforehand in r²SCAN+rVV10 in VASP. The learned potential PET-MAD ranked its faces and endings, and with D3 chose the arrangement, and but for magnetic metals and some other magnets set the film's thinning and inner displacements and each slab's far face, which DFT holds as they are. r²SCAN+rVV10 in our DFT code (PAW, 480 eV, dipole correction) relaxed up to 6 Å on each side of the interface, and the same atoms of each slab alone, for up to three pairs of endings. The values are those of the pair with the highest work of separation less the cost of its two cuts, which is the potential's less what the bare slabs gain in DFT. Band edges are those of the unstrained bulk crystals in HSE06, plus any spin–orbit shift from r²SCAN in VASP, lined up by the atoms' potentials in each slab's middle, and followed to the interface along any field there.", "check_against_measurements": {"summary": "The barriers were compared with published measurements on 249 pairs, whatever face was measured and with a pair's two barriers related by its measured gap, and were 0.45 eV off for electrons and 0.53 for holes (root mean square), with the largest misses on wide gaps. Their differences between two substrates under one metal beat predicting none, though for electrons only narrowly without the gaps of over 5 eV, but those between two metals on one substrate didn't: they were 0.44 eV off against 0.38, though 70% of those measured at 0.2 eV or more had the right sign. The works were compared with those of 62 pairs, mostly from liquid drops on ceramics or glass and then raised by 28% (the median by which the solid metals' calculated surface energies exceed their liquids' measured surface tensions), and were 0.76 J/m² too high on average, most of all on nitrides, SiC and diamond, and their differences were worse than predicting none (1.04 against 0.54 J/m²). The dipole is unchecked. Where two metals' barriers were calculated to differ by 0.65 eV or more, the measured difference was typically a third of that, so a ranking of metals is the calculation's, and may not hold in real contacts. The 25 electron barriers that were calculated at 0.6 eV or less, with 1.5 eV or more for holes, were 0.5 eV too low on average. About a fifth of the library was added after this comparison: most of its magnets, ordered alloys and semimetals, every crystal of over 24 atoms, and those with Pr, Nd or a noble gas. Eleven electron barriers with those metals, seven of them Cr's, were then 0.77 eV off, or 0.43 without Cr on BN, which was 2.2 eV too low. Three more were stopped unfinished.", "properties": {"electron barrier": {"bar": "missed, with an error in a change of substrate of 0.63 eV, against a bar of 0.40 and 1.31 for predicting no change", "least_change_taken_as_resolved": "0.65 eV"}, "hole barrier": {"bar": "missed, with an error in a change of substrate of 0.80 eV, against a bar of 0.40 and 1.71 for predicting no change", "least_change_taken_as_resolved": "0.8 eV"}}, "failed": {"a barrier's change between two metals on one substrate": "an error of 0.44 eV, against a bar of 0.40 and 0.38 for predicting no change", "work of separation": "an error in a change of 1.04 J/m², against a bar of 0.45 and 0.54 for predicting no change"}}, "known_limit": "Against measurements of liquid metals on crystals with a gap, this method's works of separation did worse than predicting no change. They are those of ideal, clean faces, and can be many times the measured ones, above all on diamond, SiC and nitrides. Our DFT code often warns that a k-mesh, which is shifted off Γ, lacks the crystal's symmetry. For 107 bulk crystals with that warning, the HSE06 gaps were within 0.1 eV of VASP's. Its effect on the slabs is untested.", "warnings": ["Only those faces of Nb₃Si that have small cells were tried, so it may have one of lower energy.", "Nothing tests how far the two crystals would react in time, or whether this interface could be grown. Other faces, endings or oxygen contents can give very different values."], "substrate": {"formula": "SrO", "space_group": "Fm-3m", "lattice_lengths_A": [5.149, 5.149, 5.149], "face": "(100)", "cells_in_the_ending": 1, "outer_planes_before_relaxing": "SrO, SrO at 2.6 Å", "on_the_relaxed_bare_face": "each element's outermost atom lies at a depth of 0.0 Å for Sr and 0.1 Å for O", "hse06_gap_eV": 4.77, "r2scan_rvv10_gap_without_spin_orbit_coupling_eV": 3.75, "spin_orbit_coupling_included": true, "bare_ionisation_energy_eV": 4.81, "bare_electron_affinity_eV": 0.04}, "film": {"formula": "Nb3Si", "space_group": "P4_2/n", "lattice_lengths_A": [10.206, 10.206, 5.192], "face": "(100)", "cells_in_the_ending": 1, "outer_planes_before_relaxing": "Nb₂, NbSi at 0.8 Å, NbSi at 1.2 Å, Nb₂ at 1.9 Å", "on_the_relaxed_bare_face": "each element's outermost atom lies at a depth of 0.0 Å for Nb and 0.3 Å for Si", "note": "The lattice lengths are the unstrained crystal's, and the bare levels the strained film's.", "bare_work_function_eV": 3.63}, "fit": "1 cell of Nb₃Si(100) on 4 of SrO(100), with [001] along [001], in 53.0 Å² and 104 atoms; the film is strained by +0.9% and −0.8% in the plane and +0.0% along its normal", "values": {"electron_barrier_eV": 1.18, "hole_barrier_eV": 3.59, "work_of_separation_J_per_m2": 1.73, "shortest_distance_across_A": 2.04, "interface_dipole_eV": 2.41}, "standard_errors": {}, "definitions": {"electron_barrier_eV": "The substrate's conduction edge less the Fermi level.", "hole_barrier_eV": "The Fermi level less the substrate's valence edge.", "work_of_separation_J_per_m2": "The energy to part the interface into two relaxed slabs, with the film still strained.", "shortest_distance_across_A": "The shortest distance between an atom of the substrate and one of the film.", "interface_dipole_eV": "How far joining raises the film's levels against the substrate's, from where a common vacuum level puts them."}, "search": ["the learned potential PET-MAD, with D3's dispersion, relaxed 30 placings of 3 pairs of endings, and has a work of separation of 1.92 J/m² for this one", "SrO ends, before relaxing and in one cell of its face, in SrO, SrO at 2.6 Å", "Nb₃Si ends, before relaxing and in one cell of its face, in Nb₂, NbSi at 0.8 Å, NbSi at 1.2 Å, Nb₂ at 1.9 Å"], "other_endings": ["in the same DFT with Nb₃Si ending in Nb, Nb₂Si at 0.6 Å, Nb₂Si at 1.5 Å, Nb at 2.1 Å, which ranks 0.23 J/m² behind: electron barrier 1.07 eV, hole barrier 3.70 eV, dipole +2.78 eV and work of separation 1.50 J/m², with a bare work function of 3.89 eV for Nb₃Si and Nb–O nearest across (its joined cell's furthest atom, of Nb, moved 0.52 Å)", "in the same DFT with Nb₃Si ending in NbSi, Nb at 0.6 Å, Nb₂ at 1.2 Å, NbSi at 1.9 Å (the cut goes through a plane of Nb₂Si, and leaves it partly filled, with NbSi), which ranks 0.43 J/m² behind: electron barrier 1.21 eV, hole barrier 3.57 eV, dipole +3.08 eV and work of separation 1.39 J/m², with a bare work function of 4.32 eV for Nb₃Si and Nb–O nearest across (its joined cell's furthest atom, of Si, moved 1.52 Å; less sure, for a rearranged joined cell)"], "bonding": "shortest distance across 2.04 Å (Nb–O, the film's atom first); contacts within 1.17 times their covalent radii and 0.7 Å of both atoms' shortest: Nb–O 3.8 per nm² at 2.04 Å, Si–Sr 5.7 per nm² at 3.27–3.54 Å, Nb–Sr 9.4 per nm² at 3.39–4.02 Å", "structure": {"cell_A": [[3.641, 3.641, 0.0], [-7.282, 7.282, 0.0], [0.0, 0.0, 46.08]], "symbols": "Sr O Sr O Sr O Sr O Sr O Sr O Sr O Sr O Sr O Sr O Sr O Sr O Sr O Sr O Sr O Sr O Sr O Sr O Sr O Sr O Sr O Sr O Sr O Sr O Sr O Sr O Sr O Sr O Nb Nb Si Nb Nb Si Nb Nb Nb Nb Si Nb Nb Si Nb Nb Nb Nb Si Nb Nb Si Nb Nb Nb Nb Si Nb Nb Si Nb Nb Nb Nb Si Nb Nb Si Nb Nb Nb Nb Si Nb Nb Si Nb Nb", "substrate_atoms": 56, "positions_from_the_learned_potential_A": [[-0.0, 7.28, 7.01], [-1.82, 5.46, 7.08], [-1.82, 5.46, 9.56], [-0.0, 7.28, 9.56], [-3.64, 3.64, 12.14], [-1.82, 5.46, 12.14], [-1.82, 5.46, 14.71], [-3.64, 3.64, 14.71], [-3.64, 3.64, 17.29], [-1.82, 5.46, 17.29], [-1.82, 5.47, 19.89], [0.02, 7.26, 19.94], [-0.16, 7.43, 22.53], [-1.77, 5.4, 22.7], [-3.64, 7.28, 7.01], [-1.82, 9.1, 7.08], [-5.46, 5.46, 9.56], [-3.64, 7.28, 9.56], [-3.64, 7.28, 12.14], [-1.82, 9.1, 12.14], [-1.82, 9.1, 14.71], [-3.64, 7.28, 14.71], [-3.64, 7.28, 17.29], [-5.46, 5.46, 17.29], [-5.45, 5.46, 19.82], [-3.6, 7.25, 19.88], [-3.72, 7.4, 22.56], [-5.46, 5.5, 22.23], [3.64, 3.64, 7.01], [-5.46, 9.1, 7.08], [1.82, 1.82, 9.56], [3.64, 3.64, 9.56], [0.0, 0.0, 12.14], [-5.46, 9.1, 12.14], [-5.46, 9.1, 14.71], [0.0, 0.0, 14.71], [0.0, 0.0, 17.29], [-5.46, 9.1, 17.29], [-5.45, 9.07, 19.8], [3.59, 3.67, 19.85], [-3.56, 10.81, 22.38], [-5.48, 9.03, 22.2], [-0.0, 3.64, 7.01], [1.82, 5.46, 7.08], [-1.82, 1.82, 9.56], [-0.0, 3.64, 9.56], [0.0, 3.64, 12.14], [1.82, 5.46, 12.14], [1.82, 5.46, 14.71], [0.0, 3.64, 14.71], [0.0, 3.64, 17.29], [-1.82, 1.82, 17.29], [-1.82, 1.84, 19.86], [-0.02, 3.67, 19.92], [0.18, 3.54, 22.46], [-1.86, 1.93, 22.61], [0.13, 5.45, 39.07], [1.06, 2.65, 38.33], [-1.6, 3.55, 38.8], [-4.59, 4.68, 38.34], [-2.18, 5.95, 37.75], [-5.62, 7.32, 37.97], [-1.14, 1.19, 37.58], [-3.68, 9.06, 37.22], [-3.21, 3.35, 36.56], [-0.18, 3.92, 36.48], [-2.01, 7.66, 35.89], [-4.3, 6.26, 35.86], [0.84, 0.98, 35.58], [2.21, 3.26, 35.52], [-1.5, 5.31, 34.79], [-1.96, 2.08, 34.67], [-3.59, 8.87, 34.22], [-4.2, 4.25, 33.72], [-5.33, 6.9, 33.57], [0.56, 3.13, 33.49], [3.15, 3.99, 32.75], [-1.88, 3.85, 32.67], [-3.01, 6.51, 32.52], [0.01, 5.55, 32.06], [-5.25, 8.62, 31.55], [-2.11, 9.12, 31.43], [1.43, 3.79, 30.84], [-0.81, 2.44, 30.73], [-2.92, 4.53, 30.41], [-1.57, 6.77, 30.3], [-3.51, 10.49, 29.74], [-4.01, 7.37, 29.58], [0.19, 5.34, 29.08], [1.16, 2.33, 28.63], [-1.52, 3.45, 28.45], [-1.35, 8.48, 28.39], [-2.23, 5.9, 27.66], [-5.76, 7.28, 27.63], [-1.09, 1.1, 27.5], [-3.77, 8.99, 26.92], [-3.24, 3.31, 26.42], [-0.08, 3.86, 26.3], [-2.01, 7.67, 25.66], [-4.24, 6.22, 25.85], [0.75, 1.08, 25.49], [2.28, 3.2, 25.28], [-1.74, 5.3, 24.73], [-1.78, 1.96, 24.63]], "relaxed_positions_A": [[-0.0, 7.28, 7.01], [-1.82, 5.46, 7.08], [-1.82, 5.46, 9.56], [-0.0, 7.28, 9.56], [-3.64, 3.64, 12.14], [-1.82, 5.46, 12.14], [-1.82, 5.46, 14.71], [-3.64, 3.64, 14.71], [-3.64, 3.64, 17.29], [-1.82, 5.46, 17.29], [-1.83, 5.47, 19.9], [0.01, 7.27, 19.92], [-0.16, 7.41, 22.51], [-1.76, 5.38, 22.68], [-3.64, 7.28, 7.01], [-1.82, 9.1, 7.08], [-5.46, 5.46, 9.56], [-3.64, 7.28, 9.56], [-3.64, 7.28, 12.14], [-1.82, 9.1, 12.14], [-1.82, 9.1, 14.71], [-3.64, 7.28, 14.71], [-3.64, 7.28, 17.29], [-5.46, 5.46, 17.29], [-5.45, 5.46, 19.82], [-3.6, 7.25, 19.85], [-3.72, 7.4, 22.59], [-5.46, 5.49, 22.21], [3.64, 3.64, 7.01], [-5.46, 9.1, 7.08], [1.82, 1.82, 9.56], [3.64, 3.64, 9.56], [0.0, 0.0, 12.14], [-5.46, 9.1, 12.14], [-5.46, 9.1, 14.71], [0.0, 0.0, 14.71], [0.0, 0.0, 17.29], [-5.46, 9.1, 17.29], [-5.44, 9.07, 19.8], [3.59, 3.67, 19.84], [-3.56, 10.81, 22.38], [-5.49, 9.02, 22.2], [-0.0, 3.64, 7.01], [1.82, 5.46, 7.08], [-1.82, 1.82, 9.56], [-0.0, 3.64, 9.56], [0.0, 3.64, 12.14], [1.82, 5.46, 12.14], [1.82, 5.46, 14.71], [0.0, 3.64, 14.71], [0.0, 3.64, 17.29], [-1.82, 1.82, 17.29], [-1.82, 1.84, 19.87], [-0.01, 3.67, 19.9], [0.18, 3.54, 22.46], [-1.88, 1.95, 22.6], [0.11, 5.43, 39.09], [1.04, 2.63, 38.35], [-1.62, 3.53, 38.82], [-4.61, 4.66, 38.35], [-2.2, 5.93, 37.76], [-5.64, 7.3, 37.99], [-1.16, 1.17, 37.6], [-3.7, 9.04, 37.23], [-3.23, 3.33, 36.58], [-0.2, 3.9, 36.5], [-2.02, 7.64, 35.9], [-4.31, 6.24, 35.88], [0.82, 0.96, 35.59], [2.19, 3.24, 35.53], [-1.52, 5.29, 34.81], [-1.98, 2.06, 34.68], [-3.61, 8.85, 34.24], [-4.22, 4.23, 33.74], [-5.35, 6.89, 33.58], [0.54, 3.11, 33.51], [3.13, 3.97, 32.76], [-1.9, 3.83, 32.69], [-3.03, 6.49, 32.54], [-0.01, 5.53, 32.07], [-5.27, 8.6, 31.57], [-2.13, 9.1, 31.45], [1.42, 3.77, 30.85], [-0.82, 2.42, 30.74], [-2.94, 4.51, 30.43], [-1.59, 6.75, 30.32], [-3.52, 10.49, 29.75], [-4.03, 7.35, 29.59], [0.2, 5.36, 29.08], [1.18, 2.32, 28.64], [-1.48, 3.46, 28.46], [-1.39, 8.46, 28.42], [-2.26, 5.89, 27.67], [-5.76, 7.27, 27.64], [-1.08, 1.12, 27.49], [-3.77, 8.99, 26.93], [-3.24, 3.32, 26.47], [-0.08, 3.9, 26.27], [-2.01, 7.63, 25.68], [-4.27, 6.22, 25.84], [0.77, 1.05, 25.49], [2.27, 3.21, 25.29], [-1.75, 5.26, 24.72], [-1.78, 2.0, 24.63]], "largest_force_eV_per_A": 0.047}, "run_times": ["structure search with the learned potential PET-MAD and D3 (104 atoms): 232 s on 16 vCPUs (AMD EPYC).", "r²SCAN+rVV10 potentials and edges of a bulk crystal in our DFT code (2 atoms): 6 s on 16 vCPUs (Intel Xeon).", "HSE06 band edges of a bulk crystal in our DFT code (2 atoms): 6 s on 16 vCPUs (Intel Xeon).", "r²SCAN+rVV10 relaxation of a slab in our DFT code, 3 runs (104 atoms): 1,005 to 1,250 s each on 16 vCPUs (Intel Xeon).", "r²SCAN+rVV10 single point of a slab in our DFT code, 7 runs (48 to 104 atoms): 55 to 567 s each on 16 vCPUs (Intel Xeon).", "r²SCAN+rVV10 relaxation of a slab in our DFT code, 4 runs (48 to 56 atoms): 91 to 199 s each on 16 vCPUs (Intel Xeon)."]}